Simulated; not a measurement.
{"series": "Selective deposition: Ru(EtCp)₂ [bis(ethylcyclopentadienyl)ruthenium] on a layer of pyrrole on each surface", "what_changes": "the surface", "about": "These values are gathered from the members' own records, and the series may have further members that aren't given here. A pair of members is compared in the methods that have both. The methods disagree on it if two put it in opposite orders, each by more than any stated margin, and it's otherwise too close to tell if one is within that margin. Signs are counted likewise. A percentage is null where the mean size is within the margin. Agreement between methods doesn't show that they're right.", "quantities": [{"quantity": "the whole precursor's adsorption energy on the full layer, in eV", "methods_and_checks": ["Plane-wave PAW DFT on slabs in the DFT code. Learned potentials proposed the structures, r²SCAN+rVV10 converged them, and any other method is a single point on those. Energies have no zero-point terms. Each member has the fastest of its searched reactions, by transition-state theory at 250 °C and 10 Pa, so the sort can change along the series. A product can fall back until its by-product leaves, or until a further step uses it up, which is assumed to take a second. An H atom that splits off an arriving molecule on a metal is assumed not to return. The layer is one packing in a small periodic cell, on an ideal slab, and a missing molecule repeats in every cell. A real layer has a range of gaps, and boundaries and dirt, and can spread aside to make room. A co-reactant can also change it, as by hydrolysing a silane's remaining ligands. So these numbers don't say whether a real film grows. No barrier in a layer has been checked against a measurement. Forty cases on layers were searched again, from another seed and with twice the effort. In r²SCAN+rVV10, 76 bound states moved by 0.06 eV on average (5% of the binding), and three were lower by 0.2 to 0.9 eV. 126 reactions' tops moved by 0.15 eV (13% of their mean distance from the gas's level): 12 were lower by 0.2 to 1.3 eV, and 14 higher by 0.2 to 1.0. So the fastest rate at 250 °C moved over a hundredfold on 17 of 75 faces. Both searches share their potentials and their rules for sites, and can miss the same path. These are calculated steps on ideal slabs, and no forecast of whether or where a film grows, even where the methods agree. A rule that we built on such steps called 22 of 50 published cases of selective deposition rightly (44%), where always saying “no selectivity” gets 25."], "members": [{"member": "bare Cu(111)", "r²SCAN+rVV10": -1.01, "rev-vdW-DF2": -0.93, "optB88-vdW": -1.24}]}, {"quantity": "the whole precursor's adsorption energy on the layer with one molecule missing, in eV", "methods_and_checks": ["Plane-wave PAW DFT on slabs in the DFT code. Learned potentials proposed the structures, r²SCAN+rVV10 converged them, and any other method is a single point on those. Energies have no zero-point terms. Each member has the fastest of its searched reactions, by transition-state theory at 250 °C and 10 Pa, so the sort can change along the series. A product can fall back until its by-product leaves, or until a further step uses it up, which is assumed to take a second. An H atom that splits off an arriving molecule on a metal is assumed not to return. The layer is one packing in a small periodic cell, on an ideal slab, and a missing molecule repeats in every cell. A real layer has a range of gaps, and boundaries and dirt, and can spread aside to make room. A co-reactant can also change it, as by hydrolysing a silane's remaining ligands. So these numbers don't say whether a real film grows. No barrier in a layer has been checked against a measurement. Forty cases on layers were searched again, from another seed and with twice the effort. In r²SCAN+rVV10, 76 bound states moved by 0.06 eV on average (5% of the binding), and three were lower by 0.2 to 0.9 eV. 126 reactions' tops moved by 0.15 eV (13% of their mean distance from the gas's level): 12 were lower by 0.2 to 1.3 eV, and 14 higher by 0.2 to 1.0. So the fastest rate at 250 °C moved over a hundredfold on 17 of 75 faces. Both searches share their potentials and their rules for sites, and can miss the same path. These are calculated steps on ideal slabs, and no forecast of whether or where a film grows, even where the methods agree. A rule that we built on such steps called 22 of 50 published cases of selective deposition rightly (44%), where always saying “no selectivity” gets 25."], "members": [{"member": "bare Cu(111)", "r²SCAN+rVV10": -1.11, "rev-vdW-DF2": -0.96, "optB88-vdW": -1.25}]}]}